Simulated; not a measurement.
{"material": "I4₁/amd Mo₂N(001) on F-43m NbFeSb(100)", "family": "metals on semiconductors and insulators", "design": {"substrate": "NbFeSb", "film": "Mo2N", "fit": 1}, "method": "One abrupt interface between two stoichiometric slabs in vacuum, at 0 K, with the film strained to the substrate. Indices are on the axes of each space group's standard setting. Each crystal was relaxed beforehand in r²SCAN+rVV10 in VASP. The learned potential PET-MAD ranked its faces and endings, and with D3 chose the arrangement, and but for magnetic metals and some other magnets set the film's thinning and inner displacements and each slab's far face, which DFT holds as they are. r²SCAN+rVV10 in our DFT code (PAW, 480 eV, dipole correction) relaxed up to 6 Å on each side of the interface, and the same atoms of each slab alone, for up to three pairs of endings. The values are those of the pair with the highest work of separation less the cost of its two cuts, which is the potential's less what the bare slabs gain in DFT. Band edges are those of the unstrained bulk crystals in HSE06, plus any spin–orbit shift from r²SCAN in VASP, lined up by the atoms' potentials in each slab's middle, and followed to the interface along any field there.", "check_against_measurements": {"summary": "The barriers were compared with published measurements on 249 pairs, whatever face was measured and with a pair's two barriers related by its measured gap, and were 0.45 eV off for electrons and 0.53 for holes (root mean square), with the largest misses on wide gaps. Their differences between two substrates under one metal beat predicting none, though for electrons only narrowly without the gaps of over 5 eV, but those between two metals on one substrate didn't: they were 0.44 eV off against 0.38, though 70% of those measured at 0.2 eV or more had the right sign. The works were compared with those of 62 pairs, mostly from liquid drops on ceramics or glass and then raised by 28% (the median by which the solid metals' calculated surface energies exceed their liquids' measured surface tensions), and were 0.76 J/m² too high on average, most of all on nitrides, SiC and diamond, and their differences were worse than predicting none (1.04 against 0.54 J/m²). The dipole is unchecked. Where two metals' barriers were calculated to differ by 0.65 eV or more, the measured difference was typically a third of that, so a ranking of metals is the calculation's, and may not hold in real contacts. The 25 electron barriers that were calculated at 0.6 eV or less, with 1.5 eV or more for holes, were 0.5 eV too low on average. About a fifth of the library was added after this comparison: most of its magnets, ordered alloys and semimetals, every crystal of over 24 atoms, and those with Pr, Nd or a noble gas. Eleven electron barriers with those metals, seven of them Cr's, were then 0.77 eV off, or 0.43 without Cr on BN, which was 2.2 eV too low. Three more were stopped unfinished.", "properties": {"electron barrier": {"bar": "missed, with an error in a change of substrate of 0.63 eV, against a bar of 0.40 and 1.31 for predicting no change", "least_change_taken_as_resolved": "0.65 eV"}, "hole barrier": {"bar": "missed, with an error in a change of substrate of 0.80 eV, against a bar of 0.40 and 1.71 for predicting no change", "least_change_taken_as_resolved": "0.8 eV"}}, "failed": {"a barrier's change between two metals on one substrate": "an error of 0.44 eV, against a bar of 0.40 and 0.38 for predicting no change", "work of separation": "an error in a change of 1.04 J/m², against a bar of 0.45 and 0.54 for predicting no change"}}, "known_limit": "Against measurements of liquid metals on crystals with a gap, this method's works of separation did worse than predicting no change. They are those of ideal, clean faces, and can be many times the measured ones, above all on diamond, SiC and nitrides. Our DFT code often warns that a k-mesh, which is shifted off Γ, lacks the crystal's symmetry. For 107 bulk crystals with that warning, the HSE06 gaps were within 0.1 eV of VASP's. Its effect on the slabs is untested.", "warnings": ["Nothing tests how far the two crystals would react in time, or whether this interface could be grown. Other faces, endings or oxygen contents can give very different values."], "caution": "Some of these results are doubtful; see the notes after them.", "substrate": {"formula": "NbFeSb", "space_group": "F-43m", "lattice_lengths_A": [5.91, 5.91, 5.91], "face": "(100)", "cells_in_the_ending": 2, "outer_planes_before_relaxing": "Fe, Nb₂Sb₂ at 1.5 Å, Fe₂ at 3.0 Å", "on_the_relaxed_bare_face": "each element's outermost atom lies at a depth of 0.0 Å for Fe, 1.0 Å for Sb and 1.2 Å for Nb", "hse06_gap_eV": 1.26, "r2scan_rvv10_gap_without_spin_orbit_coupling_eV": 0.75, "spin_orbit_coupling_included": true, "bare_ionisation_energy_eV": 4.52, "bare_electron_affinity_eV": 3.26}, "film": {"formula": "Mo2N", "space_group": "I4_1/amd", "lattice_lengths_A": [4.255, 4.255, 7.913], "face": "(001)", "cells_in_the_ending": 1, "outer_planes_before_relaxing": "Mo₂N, Mo₂N at 2.1 Å", "on_the_relaxed_bare_face": "each element's outermost atom lies at a depth of 0.0 Å for N and 0.3 Å for Mo", "note": "The lattice lengths are the unstrained crystal's, and the bare levels the strained film's.", "bare_work_function_eV": 3.76}, "fit": "2 cells of Mo₂N(001) on 2 of NbFeSb(100), with [1-10] along [001], in 34.9 Å² and 84 atoms; the film is strained by −1.8% and −1.8% in the plane and +4.1% along its normal", "values": {"electron_barrier_eV": 0.53, "hole_barrier_eV": 0.72, "work_of_separation_J_per_m2": 3.15, "shortest_distance_across_A": 2.59, "interface_dipole_eV": -0.04}, "standard_errors": {}, "definitions": {"electron_barrier_eV": "The substrate's conduction edge less the Fermi level.", "hole_barrier_eV": "The Fermi level less the substrate's valence edge.", "work_of_separation_J_per_m2": "The energy to part the interface into two relaxed slabs, with the film still strained.", "shortest_distance_across_A": "The shortest distance between an atom of the substrate and one of the film.", "interface_dipole_eV": "How far joining raises the film's levels against the substrate's, from where a common vacuum level puts them."}, "search": ["the learned potential PET-MAD, with D3's dispersion, relaxed 32 placings, and has a work of separation of 3.16 J/m² for this one", "NbFeSb(100) is made neutral by a partly filled outer plane, and ends, before relaxing and in 2 cells of its face, in Fe, Nb₂Sb₂ at 1.5 Å, Fe₂ at 3.0 Å", "Mo₂N ends, before relaxing and in one cell of its face, in Mo₂N, Mo₂N at 2.1 Å"], "other_endings": [], "bonding": "shortest distance across 2.59 Å (Mo–Fe, the film's atom first); contacts within 1.17 times their covalent radii and 0.7 Å of both atoms' shortest: Mo–Fe 11.5 per nm² at 2.59–2.66 Å, Mo–Sb 5.7 per nm² at 2.91 Å, Mo–Nb 5.7 per nm² at 2.99 Å", "structure": {"cell_A": [[4.179, 4.179, 0.0], [-4.179, 4.179, 0.0], [0.0, 0.0, 50.4]], "symbols": "Fe Nb Sb Nb Sb Fe Fe Nb Sb Nb Sb Fe Fe Nb Sb Nb Sb Fe Fe Nb Sb Nb Sb Fe Fe Nb Sb Nb Sb Fe Fe Nb Sb Nb Sb Fe Fe Nb Sb Nb Sb Fe Fe Nb Sb Nb Sb Fe Mo N Mo Mo N Mo Mo N Mo Mo N Mo Mo N Mo Mo N Mo Mo N Mo Mo N Mo Mo N Mo Mo N Mo Mo N Mo Mo N Mo", "substrate_atoms": 48, "positions_from_the_learned_potential_A": [[2.09, 4.18, 7.63], [2.09, 2.29, 8.95], [-0.23, 4.18, 8.63], [2.09, 6.07, 8.95], [-3.96, 4.18, 8.63], [-0.0, 2.09, 10.31], [0.0, 6.27, 10.31], [-4.17, 4.18, 11.72], [2.09, 6.27, 11.81], [-0.01, 4.18, 11.72], [2.09, 2.09, 11.81], [2.09, 4.18, 13.25], [-2.09, 4.18, 13.25], [-2.09, 6.27, 14.73], [-0.0, 4.18, 14.73], [2.09, 6.27, 14.73], [0.0, 0.0, 14.73], [0.0, 2.09, 16.2], [-0.0, 6.27, 16.2], [-0.0, 0.0, 17.68], [2.09, 6.27, 17.68], [0.0, 4.18, 17.68], [-2.09, 6.27, 17.68], [2.09, 4.18, 19.16], [-2.09, 4.18, 19.16], [-2.09, 6.27, 20.64], [0.0, 4.18, 20.64], [-2.09, 2.09, 20.64], [-4.18, 4.18, 20.64], [-0.0, 2.09, 22.11], [-0.0, 6.27, 22.11], [-0.0, 0.0, 23.59], [-2.09, 2.09, 23.59], [0.0, 4.18, 23.59], [-2.09, 6.27, 23.59], [2.09, 4.18, 25.07], [-2.09, 4.18, 25.07], [2.09, 2.09, 26.55], [0.0, 4.18, 26.54], [-2.09, 2.09, 26.55], [-0.0, 0.0, 26.54], [0.0, 2.09, 28.02], [-0.0, 6.27, 28.02], [-4.07, 4.19, 29.47], [2.09, 6.15, 29.52], [-0.1, 4.19, 29.47], [2.09, 2.23, 29.52], [-2.09, 4.18, 30.78], [-0.03, 2.08, 42.44], [2.06, 2.1, 42.77], [-2.11, 4.19, 42.42], [4.14, 4.18, 40.7], [-0.03, 2.09, 40.43], [2.06, 6.27, 40.56], [-2.12, 4.17, 38.4], [4.15, 4.18, 38.57], [-0.03, 2.09, 38.31], [2.06, 2.09, 36.58], [-2.12, 4.18, 36.29], [-0.02, 4.18, 36.47], [-0.03, 2.08, 34.33], [2.06, 2.09, 34.5], [-2.11, 4.18, 34.19], [4.15, 4.18, 32.41], [-0.02, 2.08, 32.25], [-2.1, 2.19, 32.39], [-0.03, 6.26, 42.44], [2.06, 6.28, 42.77], [2.07, 4.19, 42.42], [-0.03, 4.18, 40.7], [-0.03, 6.27, 40.43], [2.06, 2.09, 40.56], [2.06, 4.17, 38.4], [-0.03, 4.18, 38.57], [-0.03, 6.27, 38.31], [2.07, 6.27, 36.58], [2.06, 4.18, 36.31], [4.15, 4.18, 36.47], [-0.03, 6.27, 34.33], [2.06, 6.26, 34.5], [2.07, 4.18, 34.17], [0.01, 4.18, 32.41], [-0.01, 6.26, 32.25], [-2.1, 6.16, 32.39]], "relaxed_positions_A": [[2.09, 4.18, 7.63], [2.09, 2.29, 8.95], [-0.23, 4.18, 8.63], [2.09, 6.07, 8.95], [-3.96, 4.18, 8.63], [-0.0, 2.09, 10.31], [0.0, 6.27, 10.31], [-4.17, 4.18, 11.72], [2.09, 6.27, 11.81], [-0.01, 4.18, 11.72], [2.09, 2.09, 11.81], [2.09, 4.18, 13.25], [-2.09, 4.18, 13.25], [-2.09, 6.27, 14.73], [0.0, 4.18, 14.73], [2.09, 6.27, 14.73], [0.0, 0.0, 14.73], [0.0, 2.09, 16.2], [0.0, 6.27, 16.2], [0.0, 0.0, 17.68], [2.09, 6.27, 17.68], [0.0, 4.18, 17.68], [-2.09, 6.27, 17.68], [2.09, 4.18, 19.16], [-2.09, 4.18, 19.16], [-2.09, 6.27, 20.64], [0.0, 4.18, 20.64], [-2.09, 2.09, 20.64], [-4.18, 4.18, 20.64], [0.0, 2.09, 22.11], [0.0, 6.27, 22.11], [0.0, 0.0, 23.59], [-2.09, 2.09, 23.59], [0.0, 4.18, 23.59], [-2.09, 6.27, 23.59], [2.09, 4.18, 25.07], [-2.09, 4.18, 25.07], [2.09, 2.09, 26.56], [0.0, 4.18, 26.54], [-2.09, 2.09, 26.56], [-0.0, 0.0, 26.54], [-0.0, 2.09, 28.02], [-0.0, 6.27, 28.02], [-4.1, 4.18, 29.48], [2.09, 6.15, 29.52], [-0.09, 4.18, 29.48], [2.09, 2.21, 29.52], [-2.1, 4.18, 30.81], [-0.01, 2.08, 42.5], [2.07, 2.1, 42.82], [-2.1, 4.18, 42.47], [4.16, 4.18, 40.75], [-0.02, 2.09, 40.48], [2.07, 6.27, 40.61], [-2.1, 4.17, 38.45], [4.16, 4.18, 38.63], [-0.02, 2.09, 38.37], [2.08, 2.08, 36.64], [-2.11, 4.18, 36.34], [-0.0, 4.18, 36.48], [-0.02, 2.09, 34.42], [2.07, 2.09, 34.54], [-2.1, 4.18, 34.22], [4.18, 4.18, 32.47], [-0.01, 2.09, 32.31], [-2.1, 2.15, 32.42], [-0.01, 6.26, 42.5], [2.07, 6.28, 42.82], [2.08, 4.18, 42.47], [-0.02, 4.18, 40.75], [-0.02, 6.27, 40.48], [2.07, 2.09, 40.61], [2.08, 4.17, 38.45], [-0.01, 4.18, 38.63], [-0.02, 6.27, 38.37], [2.08, 6.27, 36.64], [2.07, 4.18, 36.33], [4.15, 4.18, 36.48], [-0.02, 6.27, 34.42], [2.07, 6.26, 34.54], [2.08, 4.18, 34.2], [-0.03, 4.18, 32.47], [-0.01, 6.27, 32.31], [-2.1, 6.2, 32.42]], "largest_force_eV_per_A": 0.057}, "notes_on_the_results": {"warnings": ["Alone, the slab of NbFeSb has states deep in its gap, as a face that isn't fully reconstructed does. Its bare levels, the dipole and the work may therefore be far from a real surface's, and so may the line-up where the crystals hardly bond."]}, "run_times": ["structure search with the learned potential PET-MAD and D3 (84 atoms): 160 s on 16 vCPUs (Intel Xeon).", "r²SCAN+rVV10 potentials and edges of a bulk crystal in our DFT code (3 atoms): 3 s on 16 vCPUs (AMD EPYC).", "HSE06 band edges of a bulk crystal in our DFT code (3 atoms): 11 s on 16 vCPUs (AMD EPYC).", "r²SCAN+rVV10 relaxation of a slab in our DFT code, 3 runs (36 to 84 atoms): 93 to 469 s each on 16 vCPUs (AMD EPYC, Intel Xeon).", "r²SCAN+rVV10 single point of a slab in our DFT code, 3 runs (36 to 84 atoms): 28 to 264 s each on 16 vCPUs (AMD EPYC, Intel Xeon)."]}